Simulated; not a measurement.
{"film": "amorphous SnO₂", "defect": "an oxygen vacancy", "series": "Oxygen vacancies in amorphous SnO₂, from site to site", "method": "Plane-wave PAW DFT in our DFT code, at the one k-point (¼, ¼, ¼) and at the film's own fixed lattice. r²SCAN found the structures, with the middle of a smooth cutoff at 330 eV in the searches and then at 540 eV. HSE06, DD-PBE0 and HISS are single points at those structures, at 510 eV. DD-PBE0 has 1/ε∞ = 0.259 of exact exchange, by the film's calculated ε∞, and HISS is a double range-separated hybrid. An even number of electrons was relaxed without spin, and then tested for a lower magnetic state in r²SCAN, but in the hybrids only at saddles with a narrow gap. \"HSE06, relaxed\" is no single point, but has each structure converged again in HSE06. At each charge DFT relaxed starting structures about the site, and for a full shell that stayed there a learned potential proposed more. The lowest form at the site was taken, which needn't be the lowest in the cell. Where hops were searched, it then settled, step by step, into any lower minimum that it reaches with its electrons kept, either over less than 0.2 eV or, if that minimum is no hop away, by a way no higher than its lowest hop. Values are for the settled form unless they say otherwise. A vacancy lies at that O site of the perfect film which is left over when all O are matched to those by the least movement, so it can move while trapped electrons stay on some of the same metals. An ionised one often settles at another site, and its main level then includes that move. Annealing, which wasn't done, would let an ionised one find lower sites and the glass close up further about it, and so raise its levels. Where no other start held two electrons, some moved metals or an O by 1 to 3 Å to make room for them, and how fast such a form arises is unknown. A hop moves an O or H by over 1.5 Å to another site, or changes what an H is bonded to. It keeps any trapped electrons at every minimum and saddle on its way, and in r²SCAN has a barrier back of at least 0.15 eV. Its barrier is r²SCAN's highest saddle over the start, with no zero-point energy or correction for images. Where it has several, those within 0.1 eV of that one were tested too, and some lower ones, as where its prefactor is large. Its rate adds the waiting time over any of them that lengthens the wait by a quarter or more in some method. An untested one may still be the slowest. A rate is along that one way, and counts no time in any minimum but the start. A hop's end may fall further. A single hop may be undone, so these aren't the activation energies of diffusion. Climbing-image nudged elastic bands (NEBs) ran towards the likeliest neighbouring minima. A saddle was sought at each hump, and any that converged was relaxed down both sides, until saddles, or NEBs with no hump, joined the two ends, or a few rounds had run. The lowest hops found are given, with each sort of end in turn. Rates are from harmonic transition-state theory with quantum modes and no thermal expansion, times Skodje and Truhlar's tunnelling factor for a parabolic barrier. A prefactor is one saddle's rate divided by exp(−barrier/kT), so it includes the zero-point energy, which the barrier leaves out. Every method's rate has r²SCAN's prefactor, in which any other mode within 15 cm⁻¹ of zero counts as 15. The modes are the whole cell's, at the lower cutoff. Structures and charges are r²SCAN's. A metal counts as bonded to O and to H within 2.6 and 2.35 Å for Sn. A bond to O is broken or made if it passes that by 0.15 Å on both sides. Coordinates are in Å from the O, the vacant site, the H or the middle of two H.", "film's_making": "The film is modelled by 6 cubic and periodic cells of 156 atoms, with no surface and no hydrogen of their own. They're fully oxidised (Sn at +4), so no cation dopes them, and they have no carriers. A learned potential cooled each from a melt, at 30 K/ps from 1,900 to 700 K, at no pressure. r²SCAN relaxed the cells to zero pressure, though a cube keeps a shear stress, mostly of 1 to 2 GPa, and aged them: it put a vacancy (neutral, and +2) or a proton at each O, or a hydride beside each metal atom, relaxed, undid that and relaxed again, and kept forms that were over 0.04 eV lower with no O–O or metal–metal bond. A wider search can still find lower ones. A sputtered or ALD film isn't made so, and its structure may differ.", "known_errors": "A random sample of defects was repeated, across some tens of amorphous oxides of In or Sn with various other cations. At the same structures, 55 r²SCAN barriers differed in VASP by 0.04 eV (root mean square; 5% of their mean). Against the RPA at the same structures, 227 barriers differed by 14% of their mean in r²SCAN, 8% in HSE06, 7% in DD-PBE0 and 18% in HISS (root mean squares). On average r²SCAN's were 7% lower, and HISS's 7% higher. The following tests are of the same methods in amorphous In–Ga–Zn oxides, and not in this film. At 34 sites r²SCAN's search was repeated with twice the effort and another seed. Of their 50 lowest barriers, 37 stayed within 0.05 eV. The rest moved by a median of 24%, and three several-fold, mostly as the defect began in another form. At the full cutoff and with opposite finite differences, 12 hops' r²SCAN prefactors moved by 0.08 of a decade (root mean square; 20%), but the harmonic approximation itself wasn't tested. Converged again in cells eight times as large, in r²SCAN at the lower cutoff, 61 barriers moved by 0.10 eV (root mean square; 12% of their mean), and most where the defect rearranges the film widely. Nine more had saddles whose filled level lay over r²SCAN's conduction edge or within 0.3 eV of it, and at least four of those ionised. Even with their electrons kept at the defect, the nine fell by 25% on average (17% in HSE06 at those structures), and two by over 75%. ", "lab_check": "Nothing that this method gives for defects in this film has been checked against measurements. Against six measured amorphous oxides with Sn or Mg, HSE06's gaps were on average 31% too narrow, and HISS's and DD-PBE0's 12 and 15% off (root mean squares). What follows is of the same method in oxides of In, Ga and Zn alone. We found no measured barrier or rate that is known to be this defect's, so these values are unchecked. Models of films' anneals and transistors' drift that were built on like calculations have missed their tests against measurements.", "cell": {"atoms": "Sn52 O104", "side_Å": 12.62, "film's_density_g/cm³": 6.41}, "site": "cell 4, site 73 (Sn3), an O that was chosen at random, apart from its cell's others", "charges": [{"charge": "+2", "start": {"vacant_O_site_in_the_perfect_film": {"its_metals_(and_how_many_O_each_has)": "Sn at 2.00 Å (5 O), Sn at 2.13 Å (6 O), Sn at 2.16 Å (5 O)", "Bader_charge_e": -1.3, "electron's_potential_energy_over_the_mean_at_O_eV": 0.1}}, "search": "14 relaxations at neighbouring places, 30 NEBs and 33 saddles", "hops": [{"hop": "the vacancy moves", "saddles_on_the_way": 2, "at_the_highest": "a rearrangement on the way", "film's_change": {"furthest_move": "O by 1.65 Å", "move_over_0.5_Å": "10 O and 2 Sn", "bonds_broken": "5 Sn–O", "bonds_made": "6 Sn–O"}, "saddle": {"its_unstable_mode_moves_most": "Sn", "moving_O's_metals": "Sn at 2.03 Å (5 O), Sn at 2.10 Å (5 O), Sn at 2.43 Å (6 O)", "atoms_within_3.5_Å_of_the_moving_O_xyz": "O 0.00 0.00 0.00; Sn 1.77 -0.14 0.98; Sn -0.83 -1.81 -0.66; Sn -1.88 1.42 -0.59; O -2.20 -0.54 -1.33; O 0.40 -1.44 -2.24; Sn 0.79 0.63 -2.64; O 2.44 -1.71 -0.21; O 1.08 0.20 2.87; O -2.16 -2.07 0.81; O 2.84 1.47 0.50; O -1.09 1.56 -2.65; O -2.53 1.65 1.38; O 1.32 2.44 -1.85; O 0.45 2.73 1.98; O -1.08 3.21 -0.35; O 2.68 0.25 -2.14", "imaginary_wavenumber_cm⁻¹": 43}, "end": {"metals_about_the_emptied_site": "Sn3"}, "end_over_the_start_eV": {"r²SCAN": -0.37, "HSE06": -0.42, "DD-PBE0": -0.42, "HISS": -0.46, "HSE06, relaxed": -0.39}, "barrier_eV": {"r²SCAN": 0.27, "HSE06": 0.27, "DD-PBE0": 0.27, "HISS": 0.28, "HSE06, relaxed": 0.28}, "barrier's_range_across_methods": {"eV": 0.01, "percent_of_their_mean": 5}, "zero-point_change_eV": 0.01, "other_saddles_that_slow_it": [{"over_r²SCAN's_highest_eV": {"r²SCAN": -0.01, "HSE06": -0.06, "DD-PBE0": -0.07, "HISS": -0.11}, "imaginary_wavenumber_cm⁻¹": 73, "zero-point_change_eV": 0.02, "prefactor_THz": {"100 °C": 0.68, "250 °C": 0.76, "400 °C": 0.8}}], "rates": {"100 °C": {"prefactor_THz": 1.1, "log10_of_the_rate_per_second": {"r²SCAN": 8.1, "HSE06": 8.4, "DD-PBE0": 8.3, "HISS": 8.3, "HSE06, relaxed": 8.2}, "range_in_decades": 0.3}, "250 °C": {"prefactor_THz": 1.2, "log10_of_the_rate_per_second": {"r²SCAN": 9.1, "HSE06": 9.4, "DD-PBE0": 9.4, "HISS": 9.3, "HSE06, relaxed": 9.2}, "range_in_decades": 0.3}, "400 °C": {"prefactor_THz": 1.2, "log10_of_the_rate_per_second": {"r²SCAN": 9.7, "HSE06": 9.9, "DD-PBE0": 9.9, "HISS": 9.9, "HSE06, relaxed": 9.8}, "range_in_decades": 0.2}}, "notes": ["Its rates count the other saddle given too, while the barrier and the prefactor beside them are those of r²SCAN's highest alone. A height over it is from single points at both saddles, as the search left them, with spin tested only at a narrow gap. Relaxed HSE06 takes HSE06's."]}, {"hop": "the vacancy moves", "saddles_on_the_way": 1, "film's_change": {"furthest_move": "O by 2.23 Å", "move_over_0.5_Å": "5 O and 1 Sn", "bonds_broken": "4 Sn–O", "bonds_made": "4 Sn–O"}, "saddle": {"its_unstable_mode_moves_most": "O", "moving_O's_metals": "Sn at 1.97 Å (5 O), Sn at 2.01 Å (6 O)", "atoms_within_3.5_Å_of_the_moving_O_xyz": "O 0.00 0.00 0.00; Sn -1.47 -0.81 1.04; Sn 0.34 1.66 -1.08; O -0.92 0.67 -2.28; O 2.21 1.19 -0.46; O 2.03 -0.85 1.51; O -0.74 -2.61 0.42; O -0.68 0.00 2.66; O -2.75 0.62 0.36; Sn 0.60 -2.56 -1.13; Sn 1.20 0.59 2.72; O 2.52 -1.79 -1.19; O 0.46 -1.70 -2.84; Sn 3.38 -0.41 0.07; O -1.64 2.83 -0.96; O 0.78 3.41 -0.14", "imaginary_wavenumber_cm⁻¹": 133}, "end": {"metals_about_the_emptied_site": "Sn3"}, "end_over_the_start_eV": {"r²SCAN": -0.93, "HSE06": -0.9, "DD-PBE0": -0.9, "HISS": -0.91, "HSE06, relaxed": -0.87}, "barrier_eV": {"r²SCAN": 0.81, "HSE06": 0.79, "DD-PBE0": 0.79, "HISS": 0.74, "HSE06, relaxed": 0.82}, "barrier's_range_across_methods": {"eV": 0.07, "percent_of_their_mean": 9}, "zero-point_change_eV": 0.02, "rates": {"100 °C": {"prefactor_THz": 1.5, "log10_of_the_rate_per_second": {"r²SCAN": 1.2, "HSE06": 1.5, "DD-PBE0": 1.5, "HISS": 2.1, "HSE06, relaxed": 1.2}, "range_in_decades": 1.0}, "250 °C": {"prefactor_THz": 1.7, "log10_of_the_rate_per_second": {"r²SCAN": 4.4, "HSE06": 4.6, "DD-PBE0": 4.7, "HISS": 5.1, "HSE06, relaxed": 4.4}, "range_in_decades": 0.7}, "400 °C": {"prefactor_THz": 1.8, "log10_of_the_rate_per_second": {"r²SCAN": 6.2, "HSE06": 6.4, "DD-PBE0": 6.4, "HISS": 6.7, "HSE06, relaxed": 6.2}, "range_in_decades": 0.5}}}, {"hop": "the vacancy moves", "saddles_on_the_way": 1, "film's_change": {"furthest_move": "O by 2.89 Å", "move_over_0.5_Å": "3 O and 1 Sn", "bonds_broken": "3 Sn–O", "bonds_made": "3 Sn–O"}, "saddle": {"its_unstable_mode_moves_most": "O", "moving_O's_metals": "Sn at 1.97 Å (5 O), Sn at 2.16 Å (6 O)", "atoms_within_3.5_Å_of_the_moving_O_xyz": "O 0.00 0.00 0.00; Sn 0.09 1.82 0.75; Sn -2.00 -0.02 -0.81; O 1.46 0.25 2.08; O -1.56 2.06 -0.38; Sn 2.00 -1.40 1.00; O 0.35 -2.49 0.91; O -0.95 0.30 -2.52; O -1.68 -1.96 -1.47; O 1.20 1.91 -2.08; O -1.34 -1.02 2.78; Sn 2.55 0.42 -1.98; O 3.21 -0.63 -0.38; O -0.38 1.87 2.70; O -3.41 -0.29 0.59; Sn -0.35 -1.64 -3.04", "imaginary_wavenumber_cm⁻¹": 56}, "end": {"metals_about_the_emptied_site": "Sn3"}, "end_over_the_start_eV": {"r²SCAN": 0.43, "HSE06": 0.5, "DD-PBE0": 0.51, "HISS": 0.57, "HSE06, relaxed": 0.47}, "barrier_eV": {"r²SCAN": 0.97, "HSE06": 0.98, "DD-PBE0": 0.98, "HISS": 1.05, "HSE06, relaxed": 0.97}, "barrier's_range_across_methods": {"eV": 0.07, "percent_of_their_mean": 7}, "zero-point_change_eV": -0.02, "rates": {"100 °C": {"prefactor_THz": 28.0, "log10_of_the_rate_per_second": {"r²SCAN": 0.3, "HSE06": 0.2, "DD-PBE0": 0.1, "HISS": -0.7, "HSE06, relaxed": 0.3}, "range_in_decades": 1.0}, "250 °C": {"prefactor_THz": 27.0, "log10_of_the_rate_per_second": {"r²SCAN": 4.1, "HSE06": 4.0, "DD-PBE0": 4.0, "HISS": 3.4, "HSE06, relaxed": 4.1}, "range_in_decades": 0.7}, "400 °C": {"prefactor_THz": 27.0, "log10_of_the_rate_per_second": {"r²SCAN": 6.2, "HSE06": 6.1, "DD-PBE0": 6.1, "HISS": 5.6, "HSE06, relaxed": 6.2}, "range_in_decades": 0.6}}}]}, {"charge": "0", "start": {"vacant_O_site_in_the_perfect_film": {"its_metals_(and_how_many_O_each_has)": "Sn at 2.00 Å (5 O), Sn at 2.13 Å (6 O), Sn at 2.16 Å (5 O)", "Bader_charge_e": -1.3, "electron's_potential_energy_over_the_mean_at_O_eV": 0.1}, "trapped_electrons": {"of_the_highest_filled_level": "Sn with 5 O has 26% (and gains 0.80 e), Sn with 5 O has 7% (and gains 0.23 e)", "closest_of_those_metals": "Sn–Sn at 3.11 Å, against 3.41 in the perfect film"}}, "search": "15 relaxations at neighbouring places, 10 NEBs and 9 saddles", "ionising": "It can give electrons to the conduction band. In r²SCAN the lowest such way found has its top 0.03 eV over the start. That is only an upper bound, and has no rate, since the band lies well over its true edge at this k-point.", "hops": "None with a converged saddle and its electrons trapped all the way was found within about 3.5 eV, which doesn't show that there is none.", "notes": ["The search went on past any minimum in which its electrons stayed on the same two metals, or in the same lone pair of a Sn, Sb or Ge, and counted that as its own site."]}], "note_on_the_runs": "A run of rough relaxations has up to four, with the time of all and the steps of the longest.", "run_times": ["rough r²SCAN relaxations of a search, in our DFT code, 8 runs (155 atoms): 284 to 882 s each on 4 vCPUs (AMD EPYC, Intel Xeon).", "rough r²SCAN bands, with their saddles and descents, in our DFT code, 40 runs (155 atoms): 435 to 4,744 s each on 4 vCPUs (AMD EPYC, AMD EPYC 9755, Intel Xeon).", "r²SCAN saddle search and single point, in our DFT code, 4 runs (155 atoms): 227 to 517 s each on 8 vCPUs (AMD EPYC 9755).", "single points in HSE06, DD-PBE0, HISS, with the search for lower states, in our DFT code, 6 runs (155 atoms): 34 to 114 s each on one H100.", "HSE06 saddle search and single point, in our DFT code, 3 runs (155 atoms): 29 to 30 s each on one H100.", "r²SCAN relaxation and single point, in our DFT code, 3 runs (155 atoms): 189 to 224 s each on 8 vCPUs (AMD EPYC 9755).", "HSE06 relaxation and single point, in our DFT code, 3 runs (155 atoms): 19 to 21 s each on one H100.", "the whole cell's rough r²SCAN force constants, by finite differences, in our DFT code, 5 runs (155 atoms): 135 to 175 s each on one H100.", "single points in r²SCAN, HSE06, DD-PBE0, HISS, with the search for lower states, in our DFT code, 2 runs (155 atoms): 39 to 50 s each on one H100."]}